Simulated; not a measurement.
{"formula": "Fr2CoCrS4", "space_group": "Fddd", "property": "Bader charges", "method": {"name": "r²SCAN+rVV10, with Bader's analysis of the density", "program": "our DFT code", "known_error": "In our tests on over 100 crystals, our DFT code's and VASP's mean charges of an element differed by 0.01 e in the median, and by about 0.3 e at most, in perchlorates, where our DFT code's match a calculation with all the electrons."}, "notes": ["A Bader charge is not an oxidation state: in a salt it's usually smaller, and in an alloy it also counts how the atoms share the space.", "Our own script averages the atoms' charges, and gives any maximum of the density on a bond between two like atoms of a non-metal or metalloid to those atoms.", "The values leave out spin–orbit coupling.", "The remaining notes are on the crystal's structure and ground state.", "Nearly all the compounds of Fr from which the hull is built are copies of like elements' compounds, so a missing competing phase is likelier than usual.", "r²SCAN's large moments can open a gap in a chalcogenide or pnictide of Fe, Co or Ni that is really a metal, as FeSe is, though a real gap may also be over twice as wide.", "r²SCAN+rVV10 can choose the wrong magnetic order, or give one to a crystal that really has none."], "caution": "The crystal's structure or ground state is in some doubt; see the notes after the results.", "values": {"mean_charges_e": {"Fr": 0.84, "Co": 0.79, "Cr": 1.29, "S": -0.94}, "mean_basin_volumes_Å3": {"Fr": 41.7, "Co": 12.4, "Cr": 10.3, "S": 32.4}}, "structure": {"origin_choice": 2, "cell": {"a": 5.412, "b": 14.057, "c": 24.832}, "sites": [["Fr", "16g", 0.125, 0.125, 0.4483], ["Co", "8a", 0.125, 0.125, 0.125], ["Cr", "8b", 0.125, 0.125, 0.625], ["S", "32h", 0.1173, 0.289, 0.9253]], "relaxed_in": "r²SCAN+rVV10", "starting_structure": "a guess, made by putting other elements into another crystal's structure, with its cell estimated from like compounds, by learned potentials and a fit to DFT's volumes"}, "ground_state": {"method": "r²SCAN+rVV10", "program": "our DFT code", "energy_above_hull_meV_per_atom": 0, "magnetic_order": "ferrimagnetic", "kind_of_order_is_decided_in_this_method": false}, "notes_on_the_results": {"notes": ["The remaining notes are on the crystal's structure and ground state.", "The magnetic order is undecided, since the lowest states are too close to rank with confidence."]}, "run_times": {"this_property": ["Our DFT code, r²SCAN+rVV10 single point with Bader charges (16 atoms, 240 k-points, spin-polarised): 2.5 min on 16 vCPUs (Intel Xeon)."]}}